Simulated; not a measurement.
{"series": "Adsorption of OHx on amorphous SiO₂ with 2.1 OSiMe₃ and 2.1 OH per nm²", "what_changes": "the number of H", "about": "These values are gathered from the members' own records, and the series may have further members that aren't given here. A pair of members is compared in the methods that have both. The methods disagree on it if two put it in opposite orders, each by more than any stated margin, and it's otherwise too close to tell if one is within that margin. Signs are counted likewise. A percentage is null where the mean size is within the margin. Agreement between methods doesn't show that they're right.", "quantities": [{"quantity": "adsorption energy, in eV", "methods_and_checks": ["Plane-wave PAW DFT, with one adsorbate in a periodic slab's cell. A learned potential proposed the poses, r²SCAN+rVV10 relaxed the best, and the other functionals took its lowest structure, which they relaxed again on metals and left as it was elsewhere, so another form may be lower in them. Each value is for the lowest structure found in which the adsorbate stays whole, counted from the clean slab and the free adsorbate, and is negative for binding. A member that reacted in every start, or in effect in its lowest structure, is missing. Reactions weren't searched for and no barrier was calculated, so a member with no remark on a lower product may be only metastable too. Members can also differ in their cell, as each one's coverage shows, and unlike surfaces in their slab's thickness and in how fully they're ended."], "members": [{"member": "O", "note": "0.7 per nm²; O bonded to the surface's Si at 1.68 Å, with 1 Si–O bond of the slab opened, reaching below the outermost atoms; counted from a metastable form of the clean slab; the search also met a lower product of a reaction, at -5.37 eV in r²SCAN+rVV10; its class is unchecked against measurements; its own record has a doubt", "r²SCAN+rVV10": -1.84, "rev-vdW-DF2": -2.2, "RPBE-D3": -1.84, "HSE06-D3": -1.67, "ωB97M-V": -1.75}, {"member": "OH", "note": "0.7 per nm²; O bonded to the surface's Si at 1.65 Å, reaching below the outermost atoms; counted from a metastable form of the clean slab; its class is unchecked against measurements; its own record has a doubt", "r²SCAN+rVV10": -0.47, "rev-vdW-DF2": -0.81, "RPBE-D3": -0.45, "HSE06-D3": -0.05, "ωB97M-V": 0.17}, {"member": "H2O", "note": "0.7 per nm²; hydrogen-bonded, reaching below the outermost atoms; counted from a metastable form of the clean slab; its class is unchecked against measurements; its own record has a doubt", "r²SCAN+rVV10": -0.61, "rev-vdW-DF2": -0.54, "RPBE-D3": -0.49, "HSE06-D3": -0.57, "ωB97M-V": -0.6}], "agreement": {"margin": 0.05, "all methods": {"on_each_member's_sign": {"agree": 2, "disagree": 1}, "on_each_pair's_order": {"agree": 2, "disagree": 1}}, "rev-vdW-DF2 against r²SCAN+rVV10": {"on_each_member's_sign": {"agree": 3, "disagree": 0}, "on_each_pair's_order": {"agree": 2, "disagree": 1}, "mean_difference": -0.21, "mean_absolute_difference_as_percent_of_the_mean_size": 26.4, "mean_absolute_difference_in_changes_between_members_as_percent_of_their_mean_size": 31.4}, "RPBE-D3 against r²SCAN+rVV10": {"on_each_member's_sign": {"agree": 3, "disagree": 0}, "on_each_pair's_order": {"agree": 2, "disagree": 0, "too_close_to_tell": 1}, "mean_difference": 0.0467, "mean_absolute_difference_as_percent_of_the_mean_size": 4.8, "mean_absolute_difference_in_changes_between_members_as_percent_of_their_mean_size": 8.8}, "HSE06-D3 against r²SCAN+rVV10": {"on_each_member's_sign": {"agree": 2, "disagree": 0, "too_close_to_tell": 1}, "on_each_pair's_order": {"agree": 3, "disagree": 0}, "mean_difference": 0.21, "mean_absolute_difference_as_percent_of_the_mean_size": 21.6, "mean_absolute_difference_in_changes_between_members_as_percent_of_their_mean_size": 27.7}, "ωB97M-V against r²SCAN+rVV10": {"on_each_member's_sign": {"agree": 2, "disagree": 1}, "on_each_pair's_order": {"agree": 3, "disagree": 0}, "mean_difference": 0.247, "mean_absolute_difference_as_percent_of_the_mean_size": 25.3, "mean_absolute_difference_in_changes_between_members_as_percent_of_their_mean_size": 46.0}}}]}